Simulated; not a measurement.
{"title": "Diffusion of Re through ordered TiTaN₂, as an interstitial", "series": ["Guests in ordered TiTaN₂, between the sites", "Re in conducting nitrides, between the sites"], "method": "Plane-wave PAW DFT in our DFT code, in a neutral periodic cell of the ideal crystal, of fixed size, at 0 K, with no zero-point energy or spin–orbit coupling. The learned potential PET-OMat-S 1.0 proposed starting structures, and gives none of the values. r²SCAN relaxed them with quicker settings: a 2×2×2 k-mesh, a smearing of 0.2 eV, coarser grids, larger cores for a host's late metals, and plane waves that fade out around 390 eV. r²SCAN's energies are single points at those structures, on a 6×6×6 mesh (interpolated from a coarser one) with that cutoff at 510 eV and a search for lower electronic and magnetic states, and are extrapolated from a smearing of 0.1 eV to none. PBEsol, RPBE and optB86b-vdW gave single points on the coarse mesh, with spin only where r²SCAN has moments and with those structures stretched to each one's own lattice, and take r²SCAN's correction for the mesh. Tantalum has 13 valence electrons.", "search": "The potential found 15 forms and tried 60 paths between them. r²SCAN then made 18 relaxations, screened the saddles that could matter by single points, and made 5 climbing-image elastic bands, from bent starts. No saddle's vibrations were calculated. The search lets the guest push out a host atom that stays near, but adds no other defect to the ideal crystal. This is diffusion through the perfect lattice, while in a real film grain boundaries are often much faster.", "definitions": "The migration barrier is the highest saddle of the lowest path found on which the guest can travel without end, over the defect's lowest form. The highest saddle over the guest's own element is the solution energy plus the barrier. The guest comes from hexagonal close-packed Re. A relaxation volume is by how much the defect would swell the crystal at a fixed shape (which the bulk modulus also assumes), and directions are on the conventional cell's three axes.", "known_errors": "Interstitials' barriers in compounds haven't been checked against measurements. In tests, a final mesh 1.6 times as dense moved 9 barriers by 0.01 eV on average (0.4% of their size, and 0.03 eV at most), and 21 vacancies' formation energies by 0.03 eV on average (1.4% of their size, and 0.13 eV at most). Cells of twice the size moved 14 barriers by 0.09 eV on average (3.0% of their size, and 0.39 eV at most), and 12 vacancies' formation energies by 0.07 eV on average (2.3% of their size, and 0.29 eV at most). VASP in our DFT code's place moved 7 barriers by 0.01 eV on average (0.3% of their size, and 0.02 eV at most), and 4 vacancies' formation energies by 0.01 eV on average (0.3% of their size, and 0.02 eV at most). The search can miss a lower path or form. Of 53 routes that a test searched again, twice as hard and with other potentials, 4 ended with a saddle or a resting form over 0.1 eV lower, and 2 with one that much higher, by up to 23% of the barrier. ", "host": {"name": "ordered TiTaN₂", "structure": "rock salt with its two metals in the γ-LiFeO₂ order, as a model of the random alloy", "space_group": "I4_1/amd (141)", "r²SCAN lattice constants, Å": [4.319, 4.319, 8.647], "r²SCAN bulk modulus, GPa": 322, "supercell": "128 sites, at least 12.22 Å from their images", "formation energy, eV per atom": {"r²SCAN": -1.5, "PBEsol": -1.53, "RPBE": -1.12, "optB86b-vdW": -1.53}, "r²SCAN mean Bader charges, e": {"Ti": 1.74, "Ta": 2.06, "N": -1.9}}, "values": {"migration barrier, eV": {"r²SCAN": 1.6, "PBEsol": 1.16, "RPBE": 1.3, "optB86b-vdW": 1.24}, "solution energy, eV": {"r²SCAN": 8.64, "PBEsol": 9.51, "RPBE": 8.64, "optB86b-vdW": 9.1}, "highest saddle over the guest's own element, eV": {"r²SCAN": 10.24, "PBEsol": 10.66, "RPBE": 9.94, "optB86b-vdW": 10.34}, "directions": "That barrier is for travel along [1 0 0] or any equivalent.", "migration barrier in all three dimensions, eV": {"r²SCAN": 1.77, "PBEsol": 1.23, "RPBE": 1.44, "optB86b-vdW": 1.33}, "agreement": "r²SCAN, PBEsol, RPBE and optB86b-vdW put the migration barrier from 1.16 to 1.60 eV, a spread of 28% of r²SCAN's value."}, "rates": {"about": "Each is log₁₀ of a rate in s⁻¹, as ν exp(−E/kT) with that functional's energy. ν is 4.7 THz, the frequency in a sine-shaped well of the limiting hop's r²SCAN height, length and mass. That leaves out the entropy and the number of equivalent hops, which can add two or more decades, and an error of 0.1 eV is 0.75 decades at 400 °C.", "one interstitial's passages over the highest saddle": {"100 °C": {"r²SCAN": -9.0, "PBEsol": -2.9, "RPBE": -4.8, "optB86b-vdW": -4.1}, "400 °C": {"r²SCAN": 0.7, "PBEsol": 4.0, "RPBE": 3.0, "optB86b-vdW": 3.4}, "800 °C": {"r²SCAN": 5.2, "PBEsol": 7.2, "RPBE": 6.6, "optB86b-vdW": 6.9}}}, "the lowest form, in r²SCAN": {"form": "The guest lies off the sites, 0.99 Å from the nearest. Empty or shared site: Ti (1.0 Å from the guest). An atom of Ti (2.2 Å from the guest) lies off the sites, 1.95 Å from an atom of N.", "guest's nearest atoms' distances, Å": {"N": [2.01, 2.01, 2.04], "Ti": [2.24, 2.49], "Ta": [2.54, 2.54]}, "guest's Bader charge, e": 0.0, "guest's Bader volume, Å³": 14.4, "guest's moment, μB": 0.0, "relaxation volume, Å³": 24.7, "atoms around the guest (x y z from it, Å)": "N 0.55 -0.49 -1.87; N -1.90 -0.48 0.47; N 0.52 1.90 0.54; Ti 1.27 -1.30 1.31; Ti -1.71 -0.59 -1.71; Ta -1.72 1.75 0.64; Ta 0.66 1.76 -1.72; N -1.62 1.70 -1.65; Ta -1.41 -2.57 0.58; Ta -1.42 -0.56 2.58; Ta 0.57 -2.58 -1.42; Ti 2.61 -0.55 -1.39; Ti 0.56 1.45 2.59; Ta 2.61 1.44 0.56; N 0.70 -0.64 3.05; N 3.07 -0.68 0.69; N 0.71 -3.07 0.70"}, "the highest saddle, in r²SCAN": {"on a hop in which": "an atom of Ti moves 1.36 Å and the guest moves 1.18 Å", "guest's nearest atoms' distances, Å": {"N": [1.95, 1.97, 2.35, 2.4], "Ti": [2.11], "Ta": [2.46]}, "guest's Bader charge, e": 0.16, "guest's Bader volume, Å³": 13.7, "guest's moment, μB": 0.0, "relaxation volume, Å³": 24.6, "atoms around the guest (x y z from it, Å)": "N 0.03 0.81 1.77; N 0.02 -1.80 -0.81; Ti 0.02 1.49 -1.49; N -2.03 0.84 -0.83; N 2.08 0.85 -0.83; Ta 0.04 -1.74 1.74; Ti -2.12 0.62 1.43; Ti 2.16 0.61 1.42; Ta -2.15 -1.46 -0.64; Ta 2.18 -1.44 -0.64; N -2.15 -1.53 1.56; N 2.22 -1.55 1.56; Ta 0.01 2.87 1.38; Ti 0.02 -1.43 -2.85; N 0.03 0.63 -3.19; N 0.03 3.24 -0.71"}, "path": {"about": "Energies here are r²SCAN's with the quicker settings, over form A, which is the lowest with the final ones. These hops can be repeated without end, and each round advances the guest by 2.16 Å along [1 0 0] on average.", "forms": {"A": {"energy, eV": 0.0, "form": "The guest lies off the sites, 0.99 Å from the nearest. Empty or shared site: Ti (1.0 Å from the guest). An atom of Ti (2.2 Å from the guest) lies off the sites, 1.95 Å from an atom of N."}}, "hops": [{"from": "A", "to": "A", "in which": "an atom of Ti moves 1.36 Å and the guest moves 1.18 Å", "top, eV": 1.61}, {"from": "A", "to": "A", "in which": "the guest moves 1.41 Å, an atom of Ti moves 1.08 Å and an atom of Ti moves 1.08 Å", "top, eV": 0.99}]}, "run_times": ["r²SCAN relaxation of the perfect supercell, in our DFT code (128 atoms): 82 s on 16 vCPUs (AMD EPYC).", "r²SCAN single points at the full cutoff, on the fine mesh with a search for lower electronic states, and on the coarse mesh, in our DFT code (128 atoms): 733 s on 32 vCPUs (AMD EPYC).", "single points in PBEsol, RPBE, optB86b-vdW, in our DFT code (128 atoms): 118 s on 8 vCPUs (AMD EPYC).", "relaxations of a reference crystal or molecule in each functional, in our DFT code, 10 runs (1 to 8 atoms): 5 to 110 s each on 8 vCPUs (AMD EPYC).", "a search for forms and paths with the learned potential PET-OMat-S 1.0, which only proposes structures (129 atoms): 1,127 s on 8 vCPUs (AMD EPYC).", "a stretch of the search for the lowest path, which is many r²SCAN relaxations and elastic bands, in our DFT code (129 atoms): 222 s on one H100.", "r²SCAN single points at the full cutoff, on the fine mesh with a search for lower electronic states, and on the coarse mesh, in our DFT code, 3 runs (129 atoms): 56 to 65 s each on one H100.", "single points in PBEsol, RPBE, optB86b-vdW, in our DFT code (129 atoms): 24 s on one H100."]}